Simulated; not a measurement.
{"series": "Light impurities in HfC, at C vacancies", "what_changes": "the guest", "about": "These values are gathered from the members' own records, and the series may have further members that aren't given here. A pair of members is compared in the methods that have both. The methods disagree on it if two put it in opposite orders, each by more than any stated margin, and it's otherwise too close to tell if one is within that margin. Signs are counted likewise. A percentage is null where the mean size is within the margin. Agreement between methods doesn't show that they're right.", "quantities": [{"quantity": "the static solution energy from the guest's element, with the removed atom going to its own pure element, in eV", "methods_and_checks": ["Calculated in VASP, in an ideal crystal, at r²SCAN's structures, which began from learned potentials' searches. The other methods are single points. We found no sound measurement for this sort of guest and host, so these values are unchecked."], "members": [{"member": "H", "note": "The guest's element is taken as H₂ gas.", "r²SCAN": 0.54, "r²SCAN+rVV10": 0.56, "PBEsol": 0.27, "RPBE": 0.5}, {"member": "B", "note": "The guest's element is taken as α-rhombohedral B.", "r²SCAN": 1.48, "r²SCAN+rVV10": 1.48, "PBEsol": 1.23, "RPBE": 1.25}, {"member": "N", "note": "The guest's element is taken as N₂ gas. In the lowest interstitial at least one of the host's atoms has left its own site, which may take a high barrier. The values assume that such an atom stays near, though it may go off altogether and leave the guest with a vacancy. By the quicker settings, the guest in the undisturbed crystal lies about 1.7 eV higher, and would have a higher solution energy, a stronger binding to vacancies and perhaps a lower barrier, by up to that much. Its own record lists a doubt.", "r²SCAN": -2.24, "r²SCAN+rVV10": -2.38, "PBEsol": -2.33, "RPBE": -1.63}, {"member": "O", "note": "The guest's element is taken as O₂ gas.", "r²SCAN": -4.4, "r²SCAN+rVV10": -4.51, "PBEsol": -4.28, "RPBE": -3.69}, {"member": "F", "note": "The guest's element is taken as F₂ gas.", "r²SCAN": -3.37, "r²SCAN+rVV10": -3.41, "PBEsol": -3.01, "RPBE": -2.72}, {"member": "Cl", "note": "The guest's element is taken as Cl₂ gas.", "r²SCAN": 0.32, "r²SCAN+rVV10": 0.16, "PBEsol": 0.31, "RPBE": 0.94}], "agreement": {"margin": 0.03, "all methods": {"on_each_member's_sign": {"agree": 6, "disagree": 0}, "on_each_pair's_order": {"agree": 14, "disagree": 1}}, "r²SCAN+rVV10 against r²SCAN": {"on_each_member's_sign": {"agree": 6, "disagree": 0}, "on_each_pair's_order": {"agree": 15, "disagree": 0}, "mean_difference": -0.0717, "mean_absolute_difference_as_percent_of_the_mean_size": 3.8, "mean_absolute_difference_in_changes_between_members_as_percent_of_their_mean_size": 3.2}, "PBEsol against r²SCAN": {"on_each_member's_sign": {"agree": 6, "disagree": 0}, "on_each_pair's_order": {"agree": 14, "disagree": 1}, "mean_difference": -0.0233, "mean_absolute_difference_as_percent_of_the_mean_size": 8.9, "mean_absolute_difference_in_changes_between_members_as_percent_of_their_mean_size": 9.9}, "RPBE against r²SCAN": {"on_each_member's_sign": {"agree": 6, "disagree": 0}, "on_each_pair's_order": {"agree": 14, "disagree": 1}, "mean_difference": 0.387, "mean_absolute_difference_as_percent_of_the_mean_size": 23.2, "mean_absolute_difference_in_changes_between_members_as_percent_of_their_mean_size": 15.5}}}, {"quantity": "the static binding energy of an interstitial guest to the vacancy, positive where they attract, in eV", "methods_and_checks": ["Calculated in VASP, in an ideal crystal, at r²SCAN's structures, which began from learned potentials' searches. The other methods are single points. We found no sound measurement for this sort of guest and host, so these values are unchecked."], "members": [{"member": "H", "r²SCAN": 1.73, "r²SCAN+rVV10": 1.75, "PBEsol": 1.67, "RPBE": 1.59}, {"member": "B", "r²SCAN": 2.94, "r²SCAN+rVV10": 3.03, "PBEsol": 2.74, "RPBE": 2.68}, {"member": "N", "note": "In the lowest interstitial at least one of the host's atoms has left its own site, which may take a high barrier. The values assume that such an atom stays near, though it may go off altogether and leave the guest with a vacancy. By the quicker settings, the guest in the undisturbed crystal lies about 1.7 eV higher, and would have a higher solution energy, a stronger binding to vacancies and perhaps a lower barrier, by up to that much. Its own record lists a doubt.", "r²SCAN": 5.61, "r²SCAN+rVV10": 5.74, "PBEsol": 5.63, "RPBE": 5.13}, {"member": "O", "r²SCAN": 5.54, "r²SCAN+rVV10": 5.68, "PBEsol": 5.15, "RPBE": 5.01}, {"member": "F", "r²SCAN": 4.98, "r²SCAN+rVV10": 5.07, "PBEsol": 4.53, "RPBE": 4.46}, {"member": "Cl", "r²SCAN": 5.32, "r²SCAN+rVV10": 5.46, "PBEsol": 5.15, "RPBE": 4.82}], "agreement": {"margin": 0.03, "all methods": {"on_each_member's_sign": {"agree": 6, "disagree": 0}, "on_each_pair's_order": {"agree": 14, "disagree": 0, "too_close_to_tell": 1}}, "r²SCAN+rVV10 against r²SCAN": {"on_each_member's_sign": {"agree": 6, "disagree": 0}, "on_each_pair's_order": {"agree": 15, "disagree": 0}, "mean_difference": 0.102, "mean_absolute_difference_as_percent_of_the_mean_size": 2.3, "mean_absolute_difference_in_changes_between_members_as_percent_of_their_mean_size": 2.9}, "PBEsol against r²SCAN": {"on_each_member's_sign": {"agree": 6, "disagree": 0}, "on_each_pair's_order": {"agree": 14, "disagree": 0, "too_close_to_tell": 1}, "mean_difference": -0.208, "mean_absolute_difference_as_percent_of_the_mean_size": 4.9, "mean_absolute_difference_in_changes_between_members_as_percent_of_their_mean_size": 12.2}, "RPBE against r²SCAN": {"on_each_member's_sign": {"agree": 6, "disagree": 0}, "on_each_pair's_order": {"agree": 15, "disagree": 0}, "mean_difference": -0.405, "mean_absolute_difference_as_percent_of_the_mean_size": 9.3, "mean_absolute_difference_in_changes_between_members_as_percent_of_their_mean_size": 10.0}}}]}